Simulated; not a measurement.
{"formula": "ScNi4", "space_group": "C2/m", "property": "plasma frequency and Fermi velocity", "method": {"name": "r²SCAN", "program": "The DFT code and BoltzTraP2 26.3.1", "known_error": "In our tests on 28 metals, its plasma frequencies missed the measured ones by 13% in the median and were mostly too high, most of all in the magnets Fe and FeSn, at 1.7 and 2.6 times the measured."}, "notes": ["BoltzTraP2 interpolated the bands from 2452 irreducible k-points. The sums over the Fermi surface are at 300 K, without spin–orbit coupling. The plasma frequency is Drude's, unscreened. All electrons are taken to have one mean free path λ, which isn't calculated. Correlations that make electrons heavier are left out.", "These are the figures of the magnetic order that is given, and can change much with that order."], "caution": "The crystal's structure or ground state is in some doubt; see the notes after the results.", "structure": {"cell": {"a": 4.678, "b": 8.126, "c": 9.98, "beta": 99.52}, "sites": [["Sc", "2a", 0, 0, 0], ["Sc", "4i", 0.1276, 0, 0.3556], ["Ni", "4g", 0, 0.3332, 0], ["Ni", "4i", 0.4279, 0, 0.7995], ["Ni", "8j", 0.1405, 0.3322, 0.4065], ["Ni", "8j", 0.1822, 0.2512, 0.8003]], "relaxed_in": "r²SCAN", "starting_structure": "a guess, made by putting other elements into another crystal's structure, and relaxing or resizing it with learned potentials"}, "values": {"plasma_frequency_eV": 3.47, "rms_fermi_velocity_1e5_m_per_s": 2.73, "resistivity_times_mean_free_path_1e-16_ohm_m2": 12.8, "lowest_plasma_frequency_eV": 3.21, "highest_plasma_frequency_eV": 3.68, "resistivity_times_mean_free_path_along_best_axis_1e-16_ohm_m2": 11.4, "resistivity_times_mean_free_path_along_worst_axis_1e-16_ohm_m2": 14.9, "spin_polarisation_of_current_percent": 21}, "ground_state": {"method": "r²SCAN", "program": "dft", "energy_above_hull_meV_per_atom": 0, "magnetic_order": "ferromagnetic", "kind_of_order_is_decided_in_this_method": false}, "notes_on_the_results": {"notes": ["The plasma frequency is 3.68 eV at 16° from [10−1], 3.52 at 25° from [101] and 3.21 along b, with a root mean square of 3.47.", "The resistivity times λ is 11.4 × 10⁻¹⁶ Ω m² at 9° from [10−1], 12.6 at 32° from [101] and 14.9 along b, with a harmonic mean of 12.8.", "The mean plasma frequency is 2.70 eV for the majority spin and 2.18 eV for the minority spin, which add in squares. In these sums the two spins have 0.19 and 0.58 states per eV and atom, with root-mean-square velocities of 4.26 and 1.97 × 10⁵ m/s. With one relaxation time, the current's spin polarisation is 21%, in favour of the majority spin.", "The remaining notes are on the crystal's structure and ground state.", "The magnetic order is undecided, since the lowest states are too close to rank with confidence. DFT often gives a metal weak moments that the real one lacks, so this one's may not be real."]}, "run_times": {"this_property": ["r²SCAN single point with band energies, 17 runs (15 atoms, 600 k-points, spin-polarised): from 63 s (bands at 131 k-points) to 1.9 min (bands at 306 k-points) on 16 vCPUs, summing to 24 min.", "BoltzTraP2, band interpolation and Boltzmann transport, 4 runs (15 atoms, 24 bands): from 7 s (131 irreducible k-points) to 38 s (2,452 irreducible k-points) on 4 vCPUs (AMD EPYC), summing to 61 s.", "Together these used 6.6 vCPU-hours."]}}